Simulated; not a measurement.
{"reaction": "WOCl4 + H2S → W(OH)(SH)Cl4", "what": "Addition in the gas: the H–SH bond of H2S adds across W=O, with SH going to W.", "about": "One reaction of two uncharged molecules in the gas. The first is a precursor for atomic layer or chemical vapour deposition, a fragment of one or the product of its earlier exchanges, and the other a co-reactant, etchant, by-product or radical that it may meet. Such reactions run where doses overlap, and are only analogues of those on a surface. The reaction was listed by rule, so the same pair may react faster in another way, and its molecules may never have been made. Each is taken as a monomer, though some, such as BH3 and many of Al's, dimerise. Formulas show which atoms are joined, and no multiple bonds.", "method": {"program": "PySCF 2.15.1, in Gaussian basis sets with density fitting. Elements beyond Kr have scalar-relativistic core potentials, and lighter ones no relativity.", "search": "The learned potential OrbMol-v2 searched each molecule's shapes, conformers and spins. It sought the path from random guesses with the bonds half made, and by drawing the free molecules together, and followed each saddle down on both sides. Isomers of one complex are taken to interconvert freely.", "structures": "The lowest few forms of each molecule and the lowest path's saddles were relaxed in ωB97X-D3(BJ), in def2-TZVP with def2-SVP on C and H. So were that path's intermediates, and the reactants' complex and the deepest one where the potential binds them by over 34 kJ/mol, in one whole spin. That functional also gave the harmonic vibrations (by finite differences), the dipoles, the Mayer bond orders and the Hirshfeld charges, whose free atoms are spherical, spin-restricted Hartree–Fock ones.", "energies": "Single points on those structures in def2-TZVPD, with no counterpoise correction. ωB97M-V is the main method, and each molecule has the spin that is lowest in it. Open shells are unrestricted, and so is a singlet saddle, pair's complex or molecule with a partly filled d shell, where ωB97X-D3(BJ) finds that lower. Those states were tested for stability only in that functional, from which the others start. The d⁰ molecules of Cr, Ru and Os were tested too, unless a doubt says otherwise, but are taken as open shells only where all four functionals prefer that by 8 kJ/mol or more, since exact exchange favours it. Other singlet molecules are restricted and untested. r²SCAN has no exact exchange, and usually puts barriers too low. Spin–orbit coupling is left out, but for the levels of free O, OH and halogen atoms, which are from separate first-order PBE0 runs in our DFT code.", "CCSD(T)": "On restricted Hartree–Fock orbitals with a frozen core, in def2-TZVPP, plus MP2's change on going to def2-QZVPP. It isn't extrapolated to a complete basis. Transition metals' outer s and p shells, and the d shells of Ga to Br and In to I, are correlated in these valence bases with no counterpoise correction, which overbinds their saddles and complexes (by up to 26 kJ/mol, or 39%, in a few tests in MP2).", "thermal_terms": "Ideal gases at 1 bar, of rigid rotors with unscaled harmonic vibrations, each in one conformer. The entropy of modes under about 100 cm⁻¹ is damped by Grimme's formula. All the methods share these terms.", "rates": "Transition-state theory from the free reactants over each saddle, with Eckart's tunnelling. That is in series with their meeting, as hard spheres 5 Å across, and with the products' parting, by detailed balance with such a meeting (or for a single product, with its falling apart at kT/h). They're forward rates, in the limit of high pressure, with any complex in a steady state. An error of 10 kJ/mol changes one eightfold at 300 °C. The shared entropies' error can be tenfold too, and isn't in the spread."}, "known_errors": ["Against measurements on small molecules, ωB97M-V missed three of our five marks. Its reaction enthalpies are off by 7 kJ/mol on average (8%) in 27 cases with no transition metal, which passed, and by 20 (24%) in 14 with one, which missed. Its 16 rates of abstraction are off threefold on average, which passed. Its 12 other rates are off twentyfold, and their changes between like cases by 106%, which missed. The worst are its only two of transition metals: Ti(NMe2)4 with NH3 is ten million times too slow, for no known reason, and Fe(CO)4 with H2, which changes spin, 20,000 times too fast. Its 20 activation energies are off by 7 kJ/mol (42%), which missed. In that order CCSD(T), which lacks that Ti case, is off by 6%, 16%, elevenfold, eightfold and 21%. Four more cases have no calculated rate. Nearly all the rates are of silanes and germanes, and none is of Mo, W, Ru, Rh or Ir, nor of an exchange between centres, a silylation, an addition to an oxo or a transfer of O.", "In 47 random cases with a rate, most of them small, a separate search from other random starts gave one over ten times higher in 1 (2%), by 300,000 times, and over ten times lower in 2.", "DFT refines only the potential's lowest saddle for a stage, unless that fails. "], "molecules": {"WOCl4": {"spin": "singlet", "charges_e": ["W +0.69"], "dipole_D": 0.46, "symmetry_number": 4}, "H2S": {"spin": "singlet", "reacting_bonds": ["H–S 1.34 Å, order 0.99"], "dipole_D": 1.16, "symmetry_number": 2}, "W(OH)(SH)Cl4": {"spin": "singlet", "reacting_bonds": ["W–S 2.34 Å, order 1.26", "H–O 0.97 Å, order 0.91"], "charges_e": ["W +0.58"], "dipole_D": 2.09, "symmetry_number": 1}}, "the_parted_bond_in_the_product": "H–S 4.13 Å, order 0.00", "reaction_enthalpy_at_298_K_kJ_mol": {"ωB97M-V": 59.8, "PW6B95-D3(BJ)": 42.2, "PBE0-D3(BJ)": 39.1, "r²SCAN-D4": 39.2, "CCSD(T)": 62.5, "range": "23.4 kJ/mol, 48% of their mean size", "signs": "agree"}, "of_which_zero_point_kJ_mol": 14.3, "reaction_entropy_at_298_K_J_mol_K": -143.6, "ωB97M-V_reaction_free_energy_at_1_bar_kJ_mol": {"100 °C": 113.6, "200 °C": 128.1, "300 °C": 142.3, "400 °C": 156.3}, "paths": [{"whole_spin": "singlet", "tries": 192, "path": "The lowest found. A lower one may exist.", "stages": [{"saddle_between": "the reactants' complex and the product, by descents in DFT", "imaginary_mode_cm-1": "1297i", "enthalpy_over_the_free_reactants_at_298_K_kJ_mol": {"ωB97M-V": 115.5, "PW6B95-D3(BJ)": 101.2, "PBE0-D3(BJ)": 90.8, "r²SCAN-D4": 86.8, "CCSD(T)": 112.9, "range": "28.7 kJ/mol, 28% of their mean size", "signs": "agree"}, "of_which_zero_point_kJ_mol": 0.8, "entropy_at_298_K_J_mol_K": -148.5, "parting": ["H–S 1.71 Å, order 0.45"], "forming": ["W–S 2.59 Å, order 0.74", "H–O 1.17 Å, order 0.49"], "charge_on_the_first_reactants_atoms_e": -0.06, "structure_Å": "W 0.00 0.00 0.00; Cl 0.76 2.13 0.41; Cl -0.21 0.68 -2.18; Cl 0.06 -0.29 2.26; Cl 1.93 -1.10 -0.35; O -1.25 -1.25 -0.21; S -2.31 1.06 0.51; H -2.17 -0.58 0.03; H -2.55 1.54 -0.72"}]}], "rates": {"°C": [100, 200, 300, 400], "log10_rate_constant_cm3_per_molecule_and_s": {"ωB97M-V": [-29.8, -26.4, -24.2, -22.5], "PW6B95-D3(BJ)": [-27.8, -24.9, -22.9, -21.4], "PBE0-D3(BJ)": [-26.4, -23.7, -21.9, -20.6], "r²SCAN-D4": [-25.8, -23.3, -21.6, -20.3], "CCSD(T)": [-29.5, -26.2, -23.9, -22.3], "range": [4.0, 3.1, 2.6, 2.2]}, "ωB97M-V_log10_chance_per_collision": [-20.4, -17.1, -14.9, -13.2], "ωB97M-V_limited_at_300_°C_by": "a saddle", "ωB97M-V_tunnelling_factor_at_the_highest_saddle": [3.4, 2.1, 1.6, 1.4]}, "doubts": ["A single product has to lose its energy in collisions, so at a reactor's low pressure the rate can be far lower, or the product may fall apart in another way."], "run_times": ["search over shapes, conformers and spins, with the learned potential OrbMol-v2, 3 runs (3 to 9 atoms): 6 to 47 s each on 4 vCPUs (AMD EPYC, Intel Xeon).", "ωB97X-D3(BJ) relaxations and vibrations, and single points in four functionals, in PySCF, 2 runs (6 to 9 atoms): 356 to 1,853 s each on 8 vCPUs (AMD EPYC).", "ωB97X-D3(BJ) relaxations and vibrations, and single points in four functionals, in PySCF (3 atoms): 7 s on 4 vCPUs (Intel Xeon).", "search for a reaction's path, with the learned potential OrbMol-v2, 2 runs (9 atoms): 146 to 200 s each on 16 vCPUs (AMD EPYC, Intel Xeon).", "ωB97X-D3(BJ) saddle search and vibrations, and single points in four functionals, in PySCF (9 atoms): 2,125 s on 8 vCPUs (AMD EPYC).", "CCSD(T) in a triple-zeta basis, and MP2 in that and a quadruple-zeta one, in PySCF, 2 runs (9 atoms): 1,255 to 1,272 s each on 16 vCPUs (AMD EPYC).", "CCSD(T) in a triple-zeta basis, and MP2 in that and a quadruple-zeta one, in PySCF (6 atoms): 892 s on 8 vCPUs (AMD EPYC).", "CCSD(T) in a triple-zeta basis, and MP2 in that and a quadruple-zeta one, in PySCF (3 atoms): 4 s on 4 vCPUs (AMD EPYC)."]}